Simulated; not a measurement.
{"film": "amorphous In–Ga–Zn oxide (In:Ga:Zn = 2:1:2)", "defect": "one H in an oxygen vacancy", "series": "Single H atoms in oxygen vacancies in amorphous In–Ga–Zn oxide (In:Ga:Zn = 2:1:2), from site to site", "method": "Plane-wave PAW DFT in our DFT code, at the one k-point (¼, ¼, ¼) and at the film's own fixed lattice. r²SCAN found the structures, with the middle of a smooth cutoff at 330 eV in the searches and then at 540 eV. HSE06, DD-PBE0 and HISS are single points at those structures, at 510 eV. DD-PBE0 has 1/ε∞ = 0.265 of exact exchange, by the film's calculated ε∞, and HISS is a double range-separated hybrid. An even number of electrons was relaxed without spin, and then tested for a lower magnetic state in r²SCAN, but in the hybrids only at saddles with a narrow gap. \"HSE06, relaxed\" is no single point, but has each structure converged again in HSE06. At each charge DFT relaxed starting structures about the site, and for a full shell that stayed there a learned potential proposed more. The lowest form at the site was taken, which needn't be the lowest in the cell. Where hops were searched, it then settled, step by step, into any lower minimum that it reaches with its electrons kept, either over less than 0.2 eV or, if that minimum is no hop away, by a way no higher than its lowest hop. Values are for the settled form unless they say otherwise. Only forms with the H on metal were searched, and a hydroxyl beside trapped electrons may lie lower. Further electrons count as the defect's if a metal within 4.2 Å of the H has a good share of them, so their trap may be a new bond beside it. Some starts at −1 moved metals or an O by 1 to 3 Å to make room for one, and how fast such a form arises is unknown. The learned potential followed up only the first round of those starts, and only where that gave a new or lower form. A hop moves an O or H by over 1.5 Å to another site, or changes what an H is bonded to. It keeps any trapped electrons at every minimum and saddle on its way, and in r²SCAN has a barrier back of at least 0.15 eV. Its barrier is r²SCAN's highest saddle over the start, with no zero-point energy or correction for images. Where it has several, those within 0.1 eV of that one were tested too, and some lower ones, as where its prefactor is large. Its rate adds the waiting time over any of them that lengthens the wait by a quarter or more in some method. An untested one may still be the slowest. A rate is along that one way, and counts no time in any minimum but the start. A hop's end may fall further. A single hop may be undone, so these aren't the activation energies of diffusion. Climbing-image nudged elastic bands (NEBs) ran towards the likeliest neighbouring minima. A saddle was sought at each hump, and any that converged was relaxed down both sides, until saddles, or NEBs with no hump, joined the two ends, or a few rounds had run. The lowest hops found are given, with each sort of end in turn. Rates are from harmonic transition-state theory with quantum modes and no thermal expansion, times Skodje and Truhlar's tunnelling factor for a parabolic barrier. A prefactor is one saddle's rate divided by exp(−barrier/kT), so it includes the zero-point energy, which the barrier leaves out. Every method's rate has r²SCAN's prefactor, in which any other mode within 15 cm⁻¹ of zero counts as 15. The modes are the whole cell's, at the lower cutoff. Structures and charges are r²SCAN's. In, Ga and Zn count as bonded to O within 2.65, 2.35 and 2.5 Å, and to H within 2.45, 2.2 and 2.25. A bond to O is broken or made if it passes that by 0.15 Å on both sides. Coordinates are in Å from the O, the vacant site, the H or the middle of two H.", "film's_making": "The film is modelled by 7 cubic, periodic and stoichiometric cells of 161 atoms, with no surface and no hydrogen of their own. A learned potential cooled each from a melt, at 10 K/ps from 1,900 to 700 K, at no pressure. 1 more of this film's cells was dropped for beginning to crystallise. r²SCAN relaxed the cells to zero pressure, though a cube keeps a shear stress of about 1 GPa, and aged them: it put a vacancy (neutral, and +2) or a proton at each O, or a hydride beside each metal atom, relaxed, undid that and relaxed again, and kept any form that was over 0.04 eV lower with no O–O or metal–metal bond. A wider search can still find lower ones. A sputtered or ALD film isn't made so, and its structure may differ.", "known_errors": "At 34 sites r²SCAN's search was repeated with twice the effort and another seed. Of their 50 lowest barriers, 37 stayed within 0.05 eV. The rest moved by a median of 24%, and three several-fold, mostly as the defect began in another form. At the full cutoff and with opposite finite differences, 12 hops' r²SCAN prefactors moved by 0.08 of a decade (root mean square; 20%), but the harmonic approximation itself wasn't tested. Converged again in cells eight times as large, in r²SCAN at the lower cutoff, 61 barriers moved by 0.10 eV (root mean square; 12% of their mean), and most where the defect rearranges the film widely. Nine more had saddles whose filled level lay over r²SCAN's conduction edge or within 0.3 eV of it, and at least four of those ionised. Even with their electrons kept at the defect, the nine fell by 25% on average (17% in HSE06 at those structures), and two by over 75%. At the same structures, 31 r²SCAN barriers differed in VASP by 0.05 eV (root mean square; 6%). Against the RPA at the same structures, 36 barriers of defects with H were on average 12% lower in r²SCAN, and 7 to 8% in HSE06 and DD-PBE0, while HISS's scattered by 12%. For 24 of bare vacancies, the root mean square difference was 5% in HSE06 and DD-PBE0, 10% in r²SCAN and 14% in HISS.", "lab_check": "We found no measured barrier or rate that is known to be this defect's, so these values are unchecked. Models of films' anneals and transistors' drift that were built on like calculations have missed their tests against measurements.", "cell": {"atoms": "In28 Ga14 Zn28 O91", "side_Å": 12.62, "film's_density_g/cm³": 6.03}, "site": "cell 3, site 115 (In3Ga), an O that was chosen at random, apart from its cell's others", "charges": [{"charge": "+1", "start": {"vacant_O_site_in_the_perfect_film": {"its_metals_(and_how_many_O_each_has)": "Ga at 1.89 Å (5 O), In at 2.15 Å (6 O), In at 2.26 Å (6 O), In at 2.28 Å (6 O)", "Bader_charge_e": -1.29, "electron's_potential_energy_over_the_mean_at_O_eV": -0.03}, "hydrogen_is": "H on metal", "hydrogen": [{"nearest_O_Å": 2.565, "its_metals": "Ga at 1.71 Å (4 O), In at 2.12 Å (5 O)", "Bader_charge_e": -0.5}]}, "search": "36 relaxations at neighbouring places, 34 NEBs and 34 saddles", "ionising": "It can give electrons to the conduction band, as it becomes a hydroxyl. In r²SCAN the lowest such way found has its top 1.32 eV over the start. That is only an upper bound, and has no rate, since the band lies well over its true edge at this k-point.", "hops": [{"hop": "from H on metal to a hydroxyl", "saddles_on_the_way": 1, "H_moves_Å": [2.36], "film's_change": {"furthest_move": "Zn by 0.79 Å", "move_over_0.5_Å": "1 Zn, 2 O and 1 In", "bonds_broken": "2 In–O, 1 Ga–O and 1 Zn–O", "bonds_made": "1 Zn–O"}, "saddle": {"its_unstable_mode_moves_most": "H", "hydrogen": [{"nearest_O_Å": 1.457, "its_metals": "Ga at 1.79 Å (3 O), In at 2.31 Å (5 O), In at 2.45 Å (5 O)", "Bader_charge_e": -0.11}], "atoms_within_3.5_Å_of_the_moving_H_xyz": "H 0.00 0.00 0.00; O 0.77 -1.06 0.63; Ga 0.29 1.07 -1.40; In -2.22 0.64 0.02; In -0.71 -2.34 -0.04; In 1.25 0.14 2.17; O 2.14 0.89 -1.12; O -2.08 -1.40 -1.41; O 1.33 2.13 1.43; O -2.21 -1.42 1.27; O 0.20 0.01 -2.98; O -2.08 1.33 -2.02; O -1.62 2.64 0.96; O -0.62 0.35 3.25; Ga 2.79 1.82 0.30; O 0.21 3.00 -1.55; O 0.69 -2.96 -1.54", "imaginary_wavenumber_cm⁻¹": 1173}, "end": {"hydrogen_is": "a hydroxyl", "hydrogen": [{"nearest_O_Å": 0.97, "next_O_Å": 2.19, "between_those_O_Å": 2.67, "nearest_O's_metals": "In at 2.08 Å (5 O), In at 2.19 Å (5 O)", "Bader_charge_e": 0.57}], "trapped_electrons": {"of_the_highest_filled_level": "Ga with 3 O has 21% (and gains 0.66 e), In with 4 O has 15% (and gains 0.52 e)", "closest_of_those_metals": "Ga–In at 2.68 Å, against 3.12 in the perfect film"}}, "end_over_the_start_eV": {"r²SCAN": -0.2, "HSE06": -0.39, "DD-PBE0": -0.39, "HISS": -0.41, "HSE06, relaxed": -0.39}, "barrier_eV": {"r²SCAN": 1.11, "HSE06": 1.1, "DD-PBE0": 1.12, "HISS": 1.19, "HSE06, relaxed": 1.1}, "barrier's_range_across_methods": {"eV": 0.09, "percent_of_their_mean": 8}, "zero-point_change_eV": -0.02, "rates": {"100 °C": {"prefactor_THz": 54.0, "log10_of_the_rate_per_second": {"r²SCAN": -1.3, "HSE06": -1.2, "DD-PBE0": -1.3, "HISS": -2.3, "HSE06, relaxed": -1.1}, "range_in_decades": 1.2, "H's_rate_over_D's": 3.0}, "250 °C": {"prefactor_THz": 28.0, "log10_of_the_rate_per_second": {"r²SCAN": 2.7, "HSE06": 2.8, "DD-PBE0": 2.7, "HISS": 2.0, "HSE06, relaxed": 2.9}, "range_in_decades": 0.9, "H's_rate_over_D's": 2.0}, "400 °C": {"prefactor_THz": 22.0, "log10_of_the_rate_per_second": {"r²SCAN": 5.0, "HSE06": 5.1, "DD-PBE0": 5.0, "HISS": 4.4, "HSE06, relaxed": 5.1}, "range_in_decades": 0.7, "H's_rate_over_D's": 1.7}}}, {"hop": "from H on metal to a hydroxyl", "saddles_on_the_way": 1, "H_moves_Å": [2.3], "film's_change": {"furthest_move": "O by 0.81 Å", "move_over_0.5_Å": "2 O and 1 In", "bonds_broken": "3 In–O and 1 Ga–O", "bonds_made": "2 Zn–O"}, "saddle": {"its_unstable_mode_moves_most": "H", "hydrogen": [{"nearest_O_Å": 1.487, "its_metals": "In at 1.92 Å (4 O), Ga at 2.16 Å (4 O)", "Bader_charge_e": -0.09}], "atoms_within_3.5_Å_of_the_moving_H_xyz": "H 0.00 0.00 0.00; O -0.52 1.25 0.61; In -1.44 -1.20 -0.37; Ga 1.00 -0.36 -1.88; O 2.25 0.41 1.12; Zn 0.67 2.49 -0.33; O -1.00 -0.24 -2.41; O 1.08 1.54 -2.01; In -0.27 0.83 2.67; O 0.34 -1.26 2.80; O -2.44 -0.37 1.97; O 2.79 -0.78 -1.43; In 2.22 -1.62 1.73; Zn -1.85 2.79 0.72; O -1.20 -3.07 0.91", "imaginary_wavenumber_cm⁻¹": 1305}, "end": {"hydrogen_is": "a hydroxyl", "hydrogen": [{"nearest_O_Å": 0.971, "next_O_Å": 2.77, "between_those_O_Å": 3.07, "nearest_O's_metals": "Zn at 2.03 Å (5 O), Zn at 2.04 Å (4 O), In at 2.15 Å (6 O)", "Bader_charge_e": 0.52}], "trapped_electrons": {"of_the_highest_filled_level": "Ga with 3 O has 14% (and gains 0.57 e), In with 4 O has 13% (and gains 0.66 e)", "closest_of_those_metals": "Ga–In at 2.73 Å, against 3.12 in the perfect film"}}, "end_over_the_start_eV": {"r²SCAN": 0.37, "HSE06": 0.21, "DD-PBE0": 0.22, "HISS": 0.29, "HSE06, relaxed": 0.18}, "barrier_eV": {"r²SCAN": 1.44, "HSE06": 1.42, "DD-PBE0": 1.44, "HISS": 1.61, "HSE06, relaxed": 1.41}, "barrier's_range_across_methods": {"eV": 0.21, "percent_of_their_mean": 14}, "zero-point_change_eV": -0.05, "rates": {"100 °C": {"prefactor_THz": 530.0, "log10_of_the_rate_per_second": {"r²SCAN": -4.8, "HSE06": -4.4, "DD-PBE0": -4.8, "HISS": -7.0, "HSE06, relaxed": -4.3}, "range_in_decades": 2.8, "H's_rate_over_D's": 4.1}, "250 °C": {"prefactor_THz": 180.0, "log10_of_the_rate_per_second": {"r²SCAN": 0.4, "HSE06": 0.6, "DD-PBE0": 0.4, "HISS": -1.3, "HSE06, relaxed": 0.7}, "range_in_decades": 2.0, "H's_rate_over_D's": 2.2}, "400 °C": {"prefactor_THz": 130.0, "log10_of_the_rate_per_second": {"r²SCAN": 3.3, "HSE06": 3.5, "DD-PBE0": 3.3, "HISS": 2.0, "HSE06, relaxed": 3.6}, "range_in_decades": 1.5, "H's_rate_over_D's": 1.8}}}, {"hop": "from H on metal to a hydroxyl", "saddles_on_the_way": 1, "H_moves_Å": [2.61], "film's_change": {"furthest_move": "O by 0.84 Å", "move_over_0.5_Å": "1 O and 2 In", "bonds_broken": "3 In–O and 1 Ga–O", "bonds_made": "2 Zn–O"}, "saddle": {"its_unstable_mode_moves_most": "H", "hydrogen": [{"nearest_O_Å": 1.426, "next_O_Å": 2.39, "between_those_O_Å": 2.77, "nearest_O's_metals": "In at 2.19 Å (6 O), In at 2.29 Å (6 O), In at 2.36 Å (5 O)", "its_metals": "Ga at 1.85 Å (3 O), In at 2.13 Å (5 O), In at 2.26 Å (5 O)", "Bader_charge_e": -0.11}], "atoms_within_3.5_Å_of_the_moving_H_xyz": "H 0.00 0.00 0.00; O -0.94 -0.96 -0.49; Ga 1.25 1.27 -0.49; In -1.43 1.17 1.06; In 0.55 -1.90 1.08; O -1.24 1.73 -1.08; O 1.15 0.39 -2.17; In -0.91 0.07 -2.42; O -1.10 -1.01 2.14; O 1.79 -2.34 -0.57; O 3.07 1.00 -0.16; O -3.33 0.61 0.52; In -3.21 -1.11 -0.66; O 1.24 3.20 -0.66", "imaginary_wavenumber_cm⁻¹": 1392}, "end": {"hydrogen_is": "a hydroxyl", "hydrogen": [{"nearest_O_Å": 0.978, "next_O_Å": 1.77, "between_those_O_Å": 2.73, "nearest_O's_metals": "In at 2.16 Å (6 O), In at 2.20 Å (6 O)", "Bader_charge_e": 0.59}], "trapped_electrons": {"of_the_highest_filled_level": "Ga with 3 O has 22% (and gains 0.69 e), In with 3 O has 14% (and gains 0.51 e)", "closest_of_those_metals": "Ga–In at 2.72 Å, against 3.12 in the perfect film"}}, "end_over_the_start_eV": {"r²SCAN": 0.07, "HSE06": -0.06, "DD-PBE0": -0.05, "HISS": 0.04, "HSE06, relaxed": -0.07}, "barrier_eV": {"r²SCAN": 1.49, "HSE06": 1.58, "DD-PBE0": 1.62, "HISS": 1.87, "HSE06, relaxed": 1.58}, "barrier's_range_across_methods": {"eV": 0.39, "percent_of_their_mean": 24}, "zero-point_change_eV": -0.08, "rates": {"100 °C": {"prefactor_THz": 1900.0, "log10_of_the_rate_per_second": {"r²SCAN": -4.8, "HSE06": -6.1, "DD-PBE0": -6.6, "HISS": -10.0, "HSE06, relaxed": -6.1}, "range_in_decades": 5.2, "H's_rate_over_D's": 4.7}, "250 °C": {"prefactor_THz": 480.0, "log10_of_the_rate_per_second": {"r²SCAN": 0.4, "HSE06": -0.6, "DD-PBE0": -0.9, "HISS": -3.4, "HSE06, relaxed": -0.6}, "range_in_decades": 3.7, "H's_rate_over_D's": 2.2}, "400 °C": {"prefactor_THz": 310.0, "log10_of_the_rate_per_second": {"r²SCAN": 3.4, "HSE06": 2.6, "DD-PBE0": 2.4, "HISS": 0.5, "HSE06, relaxed": 2.7}, "range_in_decades": 2.9, "H's_rate_over_D's": 1.8}}}]}], "note_on_the_runs": "A run of rough relaxations has up to four, with the time of all and the steps of the longest.", "run_times": ["rough r²SCAN relaxations of a search, in our DFT code, 9 runs (161 atoms): 389 to 675 s each on 8 vCPUs (AMD EPYC).", "rough r²SCAN bands, with their saddles and descents, in our DFT code, 34 runs (161 atoms): 128 to 2,910 s each on 8 vCPUs (AMD EPYC).", "r²SCAN saddle search and single point, in our DFT code, 4 runs (161 atoms): 288 to 311 s each on 8 vCPUs (AMD EPYC).", "single points in HSE06, DD-PBE0, HISS, with the search for lower states, in our DFT code, 6 runs (161 atoms): 35 to 50 s each on one H200.", "HSE06 saddle search and single point, in our DFT code, 3 runs (161 atoms): 30 to 42 s each on one H200.", "r²SCAN relaxation and single point, in our DFT code, 3 runs (161 atoms): 225 to 296 s each on 8 vCPUs (AMD EPYC).", "HSE06 relaxation and single point, in our DFT code, 3 runs (161 atoms): 23 to 26 s each on one H200.", "the whole cell's rough r²SCAN force constants, by finite differences, in our DFT code, 4 runs (161 atoms): 153 to 188 s each on one H200."]}